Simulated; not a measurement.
{"series": "Thermal ALD on NiSi(111) with SiH4 and then H2", "what_changes": "the metal's precursor", "about": "These values are gathered from the members' own records, and the series may have further members that aren't given here. A pair of members is compared in the methods that have both. The methods disagree on it if two put it in opposite orders, each by more than any stated margin, and it's otherwise too close to tell if one is within that margin. Signs are counted likewise. A percentage is null where the mean size is within the margin. Agreement between methods doesn't show that they're right.", "quantities": [{"quantity": "the lowest temperature at which the film grows, limited or not, in K", "methods_and_checks": ["Our own mean-field simulations of thermal ALD on one face of the film, every 25 °C from 50 to 650 °C, with rate constants from plane-wave DFT: rev-vdW-DF2's structures and vibrations, and each functional's single points. Doses are 10 Pa of the precursor for 2 s and 100 Pa of each co-reactant for 10 s. optB88-vdW is close kin to rev-vdW-DF2, and RPBE has no dispersion, which can give a molecule a false barrier to landing. The model has only the film's own surface and buries free carbon only where a quantity says so, so it can miss the decomposition that ends a real window. It assumes that by-products never return, so that an uphill cycle can run, that a dose of Si or B limits itself, and that just one layer of a compound film can react in a cycle, and mixes freely. It also assumes that H and a co-reactant's own species don't crowd the precursor's, though in DFT's layers they do. Many windows rest on that, so a note gives rev-vdW-DF2's value with shared crowding where it differs. Each cycle has its own list of steps, whose choice can change a carbon-bearing precursor's growth hundreds of times, and decide whether there is any. A full layer can jam, since a step's products need their whole size in it, which can give a false lack of growth. Growth can be very sensitive to those sizes: making one residue 7% smaller cut one cycle's a hundredfold, and giving fragments that differ only in H their own sizes, in place of one, moved some onsets by over 200 K, in several functionals alike. Growth counts as the film's where it's near its composition, the precursor doesn't go on depositing with its residues, and no one foreign solid stays favoured, with over one atom a nm² of its foreign elements on the face, through all the doses (in unlimited growth, the precursor's) of the last cycle, or of most of the last ones where they swing. One usually is after some dose, so a real film may be impure. Growth doesn't count as self-limited where a longer dose of the precursor, or of a co-reactant with Al or Zn, was found to raise the deposit steeply, to several layers. All four functionals put every checked deposition from a halide, a carbonyl or RuO4 too far uphill, by about half of its enthalpy's mean size, so a lack of growth, or etching, may be false even where they agree. This model missed our pass mark against published processes (70% of each outcome right, and temperatures within 50 K, better than guessing their median and 75% in order). So did an earlier version, whose cases guided its changes. It ran at its own doses, on flat faces, and is fitted to no case, but wasn't built blind to any. Growth counted, self-limited or not, at any temperature that the paper tried, unless one foreign solid stayed favoured. The figures are rev-vdW-DF2's. Its new cases are too few for a pass. Of 6 processes that grew the metal, it grew it in 3, but all of those are just old cases with one more dose. In 6 that grew an oxide or a nitride, it grew no metal, but nothing else either. For 7 precursors, its temperatures of decomposition were a mean 219 K from the published ones (42% of the absolute temperature; +162 K with its sign), or 120 K (23%; +40 K) if their carbon can become graphite, against 85 K for guessing their median. Many of the published ones are only upper bounds, and one is disputed. On the old cases, which are no test of the changes, it grew the metal in 19 of the 24 that did (RPBE in 4, and rev-vdW-DF2 in 2 if every adsorbate crowds every other), and wrongly in 3 of the 11 that didn't. It was off by 78 K (16%; +58 K) in 18 lowest reported temperatures of growth, against 47 K for guessing, and by 267 K (50%; +255 K) in 8 of decomposition, or 126 K (24%; +37 K) with graphite, against 86 K. Temperatures outside 50 to 650 °C count as those ends, and without graphite 9 of the 15 precursors didn't decompose below 650 °C. Most of the processes that grew the metal burn the ligands of Ru, Rh or Ir, and none confirms the model's growth from a chloride, or of a silicide or an aluminide. The model also missed our pass mark on published processes for Co, Cu, Ni, Pt, W and four nitrides, with no silicide or aluminide among them. They were listed beforehand, but the model was then changed after runs on closely related cycles, and a few weren't calculated. In rev-vdW-DF2 it grew the metal in 13 of 15 that did (7 if every adsorbate crowds every other, and 4 in RPBE), though two of those were only a Cu precursor's own decomposition. The count stayed at 13 until more of nitrogen's steps were added, which made it 14, but that came after these results had been seen, so the gain is no test. It grew the metal in just 2 of 12 more that had been set aside as poorer tests. It grew a conducting nitride in 2 of 10 that did, and only from 450 °C. Of 28 that gave an oxide, another nitride or nothing, it wrongly grew the conductor in 11 (4 with that crowding), and nothing in 14. With O₂ or O₃ as the only co-reactant, all 12 processes of Co, Cu, Ni and W really gave oxides, but it gave the metal in 7. It was off by a mean 122 K (23% of the absolute temperature; +89 K with its sign) in 11 lowest reported temperatures of growth, most of all on the nitrides, against 79 K for guessing their median. In 11 temperatures of decomposition, many only bounds and none on Cu or Ni, it was off by 264 K (51%; +264 K), or 135 K (26%; +84 K) with graphite, against 66 K. Those figures count as 650 °C the 2 that didn't grow below that, and the 7 that didn't decompose (1 with graphite)."], "members": [{"member": "Ni(CH2CHCH2)2", "note": "None up to 923 K in rev-vdW-DF2, r²SCAN+rVV10, optB88-vdW and RPBE. How much of it would form wasn't calculated. Any metal from the precursor by itself grows at this compound face's rates, though it would soon cover the face, so such growth may be false. The precursor's carbon has no sink in the model's main runs, so any that stays shuts the face, and limits the growth by assumption. A lack of deposition by the precursor alone, or a window's upper end, is therefore no sign that it's stable. In the other limit, if its carbon can also become graphite with no barrier, which may be too easy, the precursor alone first goes on depositing at 325 °C in rev-vdW-DF2. Only bare C atoms and chains become graphite, so any other fragments can jam the face, and delay that by over 100 K. Growth counts as self-limited at 350 to 375 °C in rev-vdW-DF2; 350 °C in r²SCAN+rVV10, but may not be saturated, since at up to 100 K less the deposit rises steeply with a longer dose. In rev-vdW-DF2 at 375 to 400 °C a dose converts or removes nearly all of the main solid in the one layer within reach, so with a deeper reach it might go on."}, {"member": "Ni(CH2CHCH2)Cp", "note": "None up to 923 K in rev-vdW-DF2, r²SCAN+rVV10, optB88-vdW and RPBE. How much of it would form wasn't calculated. The precursor's carbon has no sink in the model's main runs, so any that stays shuts the face, and limits the growth by assumption. A lack of deposition by the precursor alone, or a window's upper end, is therefore no sign that it's stable. In the other limit, if its carbon can also become graphite with no barrier, which may be too easy, the precursor alone still stops up to 650 °C in rev-vdW-DF2. Other residues, or fragments that don't reach bare C, can still shut the face, so that is no sign of stability either. "}, {"member": "Ni(CO)4", "note": "None up to 923 K in rev-vdW-DF2, r²SCAN+rVV10 and RPBE. How much of it would form wasn't calculated. Any metal from the precursor by itself grows at this compound face's rates, though it would soon cover the face, so such growth may be false. The precursor's carbon has no sink in the model's main runs, so any that stays shuts the face, and limits the growth by assumption. A lack of deposition by the precursor alone, or a window's upper end, is therefore no sign that it's stable. In the other limit, if its carbon can also become graphite with no barrier, which may be too easy, the precursor alone first goes on depositing at 250 °C in rev-vdW-DF2. Only bare C atoms and chains become graphite, so any other fragments can jam the face, and delay that by over 100 K. In rev-vdW-DF2 at 275 to 400 °C a dose converts or removes nearly all of the main solid in the one layer within reach, so with a deeper reach it might go on.", "optB88-vdW": 473.0}, {"member": "Ni(EtCp)2", "note": "None up to 923 K in r²SCAN+rVV10 and RPBE. At 175 °C in optB88-vdW the deposit's ratio of Si to Ni is over an eighth off 1, so some or all of it is another silicide or the metal, though it counts as NiSi. Any metal from the precursor by itself grows at this compound face's rates, though it would soon cover the face, so such growth may be false. The precursor's carbon has no sink in the model's main runs, so any that stays shuts the face, and limits the growth by assumption. A lack of deposition by the precursor alone, or a window's upper end, is therefore no sign that it's stable. In the other limit, if its carbon can also become graphite with no barrier, which may be too easy, the precursor alone first goes on depositing at 325 °C in rev-vdW-DF2. Only bare C atoms and chains become graphite, so any other fragments can jam the face, and delay that by over 100 K. Growth counts as self-limited at 625 to 650 °C in r²SCAN+rVV10, though it's unlimited at a lower temperature. Only thresholds tell the two apart, so it may still rise in step with the dose. At 275 °C in optB88-vdW the cycles don't settle, but swing, and their mean is given. Such swings need the model's uniform layer, and may not be real. In rev-vdW-DF2 at 175 to 200 and 325 to 400 °C a dose converts or removes nearly all of the main solid in the one layer within reach, so with a deeper reach it might go on.", "optB88-vdW": 348.0}, {"member": "Ni(Me-amd)2", "note": "None up to 923 K in rev-vdW-DF2, r²SCAN+rVV10, optB88-vdW and RPBE. How much of it would form wasn't calculated. Any metal from the precursor by itself grows at this compound face's rates, though it would soon cover the face, so such growth may be false. As the precursor lands, a ligand already lets go of much of its hold on the metal, so its binding includes that, and its first barriers aren't those of the whole molecule. Whether a search finds such a form is partly chance, and can make similar precursors' binding differ by over 2 eV. The precursor's carbon has no sink in the model's main runs, so any that stays shuts the face, and limits the growth by assumption. A lack of deposition by the precursor alone, or a window's upper end, is therefore no sign that it's stable. In the other limit, if its carbon can also become graphite with no barrier, which may be too easy, the precursor alone first goes on depositing at 150 °C in rev-vdW-DF2. Only bare C atoms and chains become graphite, so any other fragments can jam the face, and delay that by over 100 K. At 175 to 200 °C in r²SCAN+rVV10; 175 °C in optB88-vdW the cycles don't settle, but swing, and their mean is given. Such swings need the model's uniform layer, and may not be real. In rev-vdW-DF2 at 325 to 400 °C a dose converts or removes nearly all of the main solid in the one layer within reach, so with a deeper reach it might go on."}, {"member": "Ni(PF3)4", "note": "None up to 923 K in rev-vdW-DF2, r²SCAN+rVV10, optB88-vdW and RPBE."}, {"member": "Ni(acac)2", "note": "None up to 923 K in rev-vdW-DF2, r²SCAN+rVV10, optB88-vdW and RPBE. Any metal from the precursor by itself grows at this compound face's rates, though it would soon cover the face, so such growth may be false. The precursor's carbon has no sink in the model's main runs, so any that stays shuts the face, and limits the growth by assumption. A lack of deposition by the precursor alone, or a window's upper end, is therefore no sign that it's stable. In the other limit, if its carbon can also become graphite with no barrier, which may be too easy, the precursor alone still stops up to 650 °C in rev-vdW-DF2. Other residues, or fragments that don't reach bare C, can still shut the face, so that is no sign of stability either. Near or below the simulated amounts of O*, DFT's layers rebuild the face or react, so their saturation is unsure, and a real face may go on reacting."}, {"member": "Ni(dmap)2", "note": "None up to 923 K in rev-vdW-DF2, r²SCAN+rVV10, optB88-vdW and RPBE. How much of it would form wasn't calculated. As the precursor lands, a ligand already lets go of much of its hold on the metal, so its binding includes that, and its first barriers aren't those of the whole molecule. Whether a search finds such a form is partly chance, and can make similar precursors' binding differ by over 2 eV. The precursor's carbon has no sink in the model's main runs, so any that stays shuts the face, and limits the growth by assumption. A lack of deposition by the precursor alone, or a window's upper end, is therefore no sign that it's stable. In the other limit, if its carbon can also become graphite with no barrier, which may be too easy, the precursor alone still stops up to 650 °C in rev-vdW-DF2. Other residues, or fragments that don't reach bare C, can still shut the face, so that is no sign of stability either. At 275 °C in rev-vdW-DF2 the cycles don't settle, but swing, and their mean is given. Such swings need the model's uniform layer, and may not be real. In rev-vdW-DF2 at 275 and 375 to 400 °C a dose converts or removes nearly all of the main solid in the one layer within reach, so with a deeper reach it might go on. Near or below the simulated amounts of O*, DFT's layers rebuild the face or react, so their saturation is unsure, and a real face may go on reacting."}, {"member": "Ni(iPr-amd)2", "note": "None up to 923 K in rev-vdW-DF2, r²SCAN+rVV10, optB88-vdW and RPBE. Any metal from the precursor by itself grows at this compound face's rates, though it would soon cover the face, so such growth may be false. At 550 to 600 °C in optB88-vdW the deposit rises in step with the precursor's dose, though the precursor alone deposits almost nothing. That run has only the shared steps, and may crowd the precursor's own O, N or Si differently, so either result may be false. As the precursor lands, a ligand already lets go of much of its hold on the metal, so its binding includes that, and its first barriers aren't those of the whole molecule. Whether a search finds such a form is partly chance, and can make similar precursors' binding differ by over 2 eV. The precursor's carbon has no sink in the model's main runs, so any that stays shuts the face, and limits the growth by assumption. A lack of deposition by the precursor alone, or a window's upper end, is therefore no sign that it's stable. In the other limit, if its carbon can also become graphite with no barrier, which may be too easy, the precursor alone first goes on depositing at 375 °C in rev-vdW-DF2. Only bare C atoms and chains become graphite, so any other fragments can jam the face, and delay that by over 100 K."}, {"member": "Ni(iPr-dad)2", "note": "None up to 923 K in rev-vdW-DF2, r²SCAN+rVV10, optB88-vdW and RPBE. Any metal from the precursor by itself grows at this compound face's rates, though it would soon cover the face, so such growth may be false. The precursor's carbon has no sink in the model's main runs, so any that stays shuts the face, and limits the growth by assumption. A lack of deposition by the precursor alone, or a window's upper end, is therefore no sign that it's stable. In the other limit, if its carbon can also become graphite with no barrier, which may be too easy, the precursor alone first goes on depositing at 375 °C in rev-vdW-DF2. Only bare C atoms and chains become graphite, so any other fragments can jam the face, and delay that by over 100 K."}, {"member": "Ni(tmeda)Cl2", "note": "With shared crowding, none. At 200 to 225 °C in rev-vdW-DF2; 275 °C in r²SCAN+rVV10; 225 to 250 °C in optB88-vdW; 400 to 425 and 575 to 600 °C in RPBE the deposit's ratio of Si to Ni is over an eighth off 1, so some or all of it is another silicide or the metal, though it counts as NiSi. Any metal from the precursor by itself grows at this compound face's rates, though it would soon cover the face, so such growth may be false. The precursor's carbon has no sink in the model's main runs, so any that stays shuts the face, and limits the growth by assumption. A lack of deposition by the precursor alone, or a window's upper end, is therefore no sign that it's stable. In the other limit, if its carbon can also become graphite with no barrier, which may be too easy, the precursor alone first goes on depositing at 650 °C in rev-vdW-DF2. Only bare C atoms and chains become graphite, so any other fragments can jam the face, and delay that by over 100 K. Each functional takes free Ni(tmeda)Cl2 at its own lowest spin, with 0 unpaired electrons in rev-vdW-DF2, but 2 in r²SCAN+rVV10 and 2 in RPBE. On the face they all began from rev-vdW-DF2's spin, so one that favours another may bind it too weakly, by up to several tenths of an eV. At 175 °C in optB88-vdW the cycles don't settle, but swing, and their mean is given. Such swings need the model's uniform layer, and may not be real. In rev-vdW-DF2 at 200 to 400 °C a dose converts or removes nearly all of the main solid in the one layer within reach, so with a deeper reach it might go on.", "r²SCAN+rVV10": 523.0, "RPBE": 673.0}, {"member": "NiCl2", "note": "With shared crowding, none. At 225 °C rev-vdW-DF2 favours solid NiCl2 after NiCl2, by 0.18 eV an atom. The model keeps such atoms on top, for another dose to remove, so a real film may be less pure, or that solid. At 200 to 225 °C in rev-vdW-DF2; 250 °C in optB88-vdW; 425 to 450 and 575 to 625 °C in RPBE the deposit's ratio of Si to Ni is over an eighth off 1, so some or all of it is another silicide or the metal, though it counts as NiSi. For this halide the functionals may err downhill. rev-vdW-DF2's enthalpy of NiCl2(g) → Ni(s) + Cl2(g) at 25 °C is 0.29 eV, 63% under CCSD(T)'s 0.78 (which uses the metal's measured sublimation), and optB88-vdW's is near it. So their growth, above all by the precursor alone, may be false or begin too cold. Any metal from the precursor by itself grows at this compound face's rates, though it would soon cover the face, so such growth may be false. In rev-vdW-DF2 NiCl2's dose is over 10,000 times its vapour pressure at 50 to 275 °C, so it would probably just condense there. The model doesn't let it, so any growth there may be false. At 150 °C in rev-vdW-DF2; 175 to 200 °C in optB88-vdW the cycles don't settle, but swing, and their mean is given. Such swings need the model's uniform layer, and may not be real. In rev-vdW-DF2 at 150 and 200 to 400 °C a dose converts or removes nearly all of the main solid in the one layer within reach, so with a deeper reach it might go on.", "r²SCAN+rVV10": 548.0, "optB88-vdW": 448.0, "RPBE": 698.0}, {"member": "NiCp(NO)", "note": "None up to 923 K in rev-vdW-DF2, r²SCAN+rVV10, optB88-vdW and RPBE. With shared crowding, 848 K. How much of it would form wasn't calculated. The precursor's carbon has no sink in the model's main runs, so any that stays shuts the face, and limits the growth by assumption. A lack of deposition by the precursor alone, or a window's upper end, is therefore no sign that it's stable. In the other limit, if its carbon can also become graphite with no barrier, which may be too easy, the precursor alone still stops up to 650 °C in rev-vdW-DF2. Other residues, or fragments that don't reach bare C, can still shut the face, so that is no sign of stability either. Near or below the simulated amounts of N* and O*, DFT's layers rebuild the face or react, so their saturation is unsure, and a real face may go on reacting."}, {"member": "NiCp2", "note": "None up to 923 K in rev-vdW-DF2, r²SCAN+rVV10, optB88-vdW and RPBE. The precursor's carbon has no sink in the model's main runs, so any that stays shuts the face, and limits the growth by assumption. A lack of deposition by the precursor alone, or a window's upper end, is therefore no sign that it's stable. In the other limit, if its carbon can also become graphite with no barrier, which may be too easy, the precursor alone first goes on depositing at 525 °C in rev-vdW-DF2. Only bare C atoms and chains become graphite, so any other fragments can jam the face, and delay that by over 100 K."}]}, {"quantity": "the lowest temperature at which the precursor by itself goes on depositing its metal, or a carbide, nitride, oxide or phosphide of it, in K", "methods_and_checks": ["Our own mean-field simulations of thermal ALD on one face of the film, every 25 °C from 50 to 650 °C, with rate constants from plane-wave DFT: rev-vdW-DF2's structures and vibrations, and each functional's single points. Doses are 10 Pa of the precursor for 2 s and 100 Pa of each co-reactant for 10 s. optB88-vdW is close kin to rev-vdW-DF2, and RPBE has no dispersion, which can give a molecule a false barrier to landing. The model has only the film's own surface and buries free carbon only where a quantity says so, so it can miss the decomposition that ends a real window. It assumes that by-products never return, so that an uphill cycle can run, that a dose of Si or B limits itself, and that just one layer of a compound film can react in a cycle, and mixes freely. It also assumes that H and a co-reactant's own species don't crowd the precursor's, though in DFT's layers they do. Many windows rest on that, so a note gives rev-vdW-DF2's value with shared crowding where it differs. Each cycle has its own list of steps, whose choice can change a carbon-bearing precursor's growth hundreds of times, and decide whether there is any. A full layer can jam, since a step's products need their whole size in it, which can give a false lack of growth. Growth can be very sensitive to those sizes: making one residue 7% smaller cut one cycle's a hundredfold, and giving fragments that differ only in H their own sizes, in place of one, moved some onsets by over 200 K, in several functionals alike. Growth counts as the film's where it's near its composition, the precursor doesn't go on depositing with its residues, and no one foreign solid stays favoured, with over one atom a nm² of its foreign elements on the face, through all the doses (in unlimited growth, the precursor's) of the last cycle, or of most of the last ones where they swing. One usually is after some dose, so a real film may be impure. Growth doesn't count as self-limited where a longer dose of the precursor, or of a co-reactant with Al or Zn, was found to raise the deposit steeply, to several layers. All four functionals put every checked deposition from a halide, a carbonyl or RuO4 too far uphill, by about half of its enthalpy's mean size, so a lack of growth, or etching, may be false even where they agree. This model missed our pass mark against published processes (70% of each outcome right, and temperatures within 50 K, better than guessing their median and 75% in order). So did an earlier version, whose cases guided its changes. It ran at its own doses, on flat faces, and is fitted to no case, but wasn't built blind to any. Growth counted, self-limited or not, at any temperature that the paper tried, unless one foreign solid stayed favoured. The figures are rev-vdW-DF2's. Its new cases are too few for a pass. Of 6 processes that grew the metal, it grew it in 3, but all of those are just old cases with one more dose. In 6 that grew an oxide or a nitride, it grew no metal, but nothing else either. For 7 precursors, its temperatures of decomposition were a mean 219 K from the published ones (42% of the absolute temperature; +162 K with its sign), or 120 K (23%; +40 K) if their carbon can become graphite, against 85 K for guessing their median. Many of the published ones are only upper bounds, and one is disputed. On the old cases, which are no test of the changes, it grew the metal in 19 of the 24 that did (RPBE in 4, and rev-vdW-DF2 in 2 if every adsorbate crowds every other), and wrongly in 3 of the 11 that didn't. It was off by 78 K (16%; +58 K) in 18 lowest reported temperatures of growth, against 47 K for guessing, and by 267 K (50%; +255 K) in 8 of decomposition, or 126 K (24%; +37 K) with graphite, against 86 K. Temperatures outside 50 to 650 °C count as those ends, and without graphite 9 of the 15 precursors didn't decompose below 650 °C. Most of the processes that grew the metal burn the ligands of Ru, Rh or Ir, and none confirms the model's growth from a chloride, or of a silicide or an aluminide. The model also missed our pass mark on published processes for Co, Cu, Ni, Pt, W and four nitrides, with no silicide or aluminide among them. They were listed beforehand, but the model was then changed after runs on closely related cycles, and a few weren't calculated. In rev-vdW-DF2 it grew the metal in 13 of 15 that did (7 if every adsorbate crowds every other, and 4 in RPBE), though two of those were only a Cu precursor's own decomposition. The count stayed at 13 until more of nitrogen's steps were added, which made it 14, but that came after these results had been seen, so the gain is no test. It grew the metal in just 2 of 12 more that had been set aside as poorer tests. It grew a conducting nitride in 2 of 10 that did, and only from 450 °C. Of 28 that gave an oxide, another nitride or nothing, it wrongly grew the conductor in 11 (4 with that crowding), and nothing in 14. With O₂ or O₃ as the only co-reactant, all 12 processes of Co, Cu, Ni and W really gave oxides, but it gave the metal in 7. It was off by a mean 122 K (23% of the absolute temperature; +89 K with its sign) in 11 lowest reported temperatures of growth, most of all on the nitrides, against 79 K for guessing their median. In 11 temperatures of decomposition, many only bounds and none on Cu or Ni, it was off by 264 K (51%; +264 K), or 135 K (26%; +84 K) with graphite, against 66 K. Those figures count as 650 °C the 2 that didn't grow below that, and the 7 that didn't decompose (1 with graphite)."], "members": [{"member": "Ni(CH2CHCH2)2", "note": "With shared crowding, 673 K. Any metal from the precursor by itself grows at this compound face's rates, though it would soon cover the face, so such growth may be false. The precursor's carbon has no sink in the model's main runs, so any that stays shuts the face, and limits the growth by assumption. A lack of deposition by the precursor alone, or a window's upper end, is therefore no sign that it's stable. In the other limit, if its carbon can also become graphite with no barrier, which may be too easy, the precursor alone first goes on depositing at 325 °C in rev-vdW-DF2. Only bare C atoms and chains become graphite, so any other fragments can jam the face, and delay that by over 100 K.", "rev-vdW-DF2": 573.0, "RPBE": 648.0}, {"member": "Ni(CH2CHCH2)Cp", "note": "No temperature can be given in rev-vdW-DF2, r²SCAN+rVV10, optB88-vdW and RPBE. The precursor's carbon has no sink in the model's main runs, so any that stays shuts the face, and limits the growth by assumption. A lack of deposition by the precursor alone, or a window's upper end, is therefore no sign that it's stable. In the other limit, if its carbon can also become graphite with no barrier, which may be too easy, the precursor alone still stops up to 650 °C in rev-vdW-DF2. Other residues, or fragments that don't reach bare C, can still shut the face, so that is no sign of stability either."}, {"member": "Ni(CO)4", "note": "No temperature can be given in RPBE. Any metal from the precursor by itself grows at this compound face's rates, though it would soon cover the face, so such growth may be false. The precursor's carbon has no sink in the model's main runs, so any that stays shuts the face, and limits the growth by assumption. A lack of deposition by the precursor alone, or a window's upper end, is therefore no sign that it's stable. In the other limit, if its carbon can also become graphite with no barrier, which may be too easy, the precursor alone first goes on depositing at 250 °C in rev-vdW-DF2. Only bare C atoms and chains become graphite, so any other fragments can jam the face, and delay that by over 100 K.", "rev-vdW-DF2": 523.0, "r²SCAN+rVV10": 548.0, "optB88-vdW": 548.0}, {"member": "Ni(EtCp)2", "note": "No temperature can be given in RPBE. With shared crowding, none. Any metal from the precursor by itself grows at this compound face's rates, though it would soon cover the face, so such growth may be false. The precursor's carbon has no sink in the model's main runs, so any that stays shuts the face, and limits the growth by assumption. A lack of deposition by the precursor alone, or a window's upper end, is therefore no sign that it's stable. In the other limit, if its carbon can also become graphite with no barrier, which may be too easy, the precursor alone first goes on depositing at 325 °C in rev-vdW-DF2. Only bare C atoms and chains become graphite, so any other fragments can jam the face, and delay that by over 100 K.", "r²SCAN+rVV10": 698.0, "optB88-vdW": 573.0}, {"member": "Ni(Me-amd)2", "note": "With shared crowding, 448 K. Any metal from the precursor by itself grows at this compound face's rates, though it would soon cover the face, so such growth may be false. As the precursor lands, a ligand already lets go of much of its hold on the metal, so its binding includes that, and its first barriers aren't those of the whole molecule. Whether a search finds such a form is partly chance, and can make similar precursors' binding differ by over 2 eV. The precursor's carbon has no sink in the model's main runs, so any that stays shuts the face, and limits the growth by assumption. A lack of deposition by the precursor alone, or a window's upper end, is therefore no sign that it's stable. In the other limit, if its carbon can also become graphite with no barrier, which may be too easy, the precursor alone first goes on depositing at 150 °C in rev-vdW-DF2. Only bare C atoms and chains become graphite, so any other fragments can jam the face, and delay that by over 100 K.", "optB88-vdW": 448.0, "RPBE": 523.0}, {"member": "Ni(PF3)4", "note": "None up to 923 K in rev-vdW-DF2, r²SCAN+rVV10, optB88-vdW and RPBE."}, {"member": "Ni(acac)2", "note": "No temperature can be given in rev-vdW-DF2, r²SCAN+rVV10 and RPBE. With shared crowding, 823 K. Any metal from the precursor by itself grows at this compound face's rates, though it would soon cover the face, so such growth may be false. The precursor's carbon has no sink in the model's main runs, so any that stays shuts the face, and limits the growth by assumption. A lack of deposition by the precursor alone, or a window's upper end, is therefore no sign that it's stable. In the other limit, if its carbon can also become graphite with no barrier, which may be too easy, the precursor alone still stops up to 650 °C in rev-vdW-DF2. Other residues, or fragments that don't reach bare C, can still shut the face, so that is no sign of stability either. Near or below the simulated amounts of O*, DFT's layers rebuild the face or react, so their saturation is unsure, and a real face may go on reacting.", "optB88-vdW": 923.0}, {"member": "Ni(dmap)2", "note": "No temperature can be given in rev-vdW-DF2, r²SCAN+rVV10, optB88-vdW and RPBE. As the precursor lands, a ligand already lets go of much of its hold on the metal, so its binding includes that, and its first barriers aren't those of the whole molecule. Whether a search finds such a form is partly chance, and can make similar precursors' binding differ by over 2 eV. The precursor's carbon has no sink in the model's main runs, so any that stays shuts the face, and limits the growth by assumption. A lack of deposition by the precursor alone, or a window's upper end, is therefore no sign that it's stable. In the other limit, if its carbon can also become graphite with no barrier, which may be too easy, the precursor alone still stops up to 650 °C in rev-vdW-DF2. Other residues, or fragments that don't reach bare C, can still shut the face, so that is no sign of stability either. Near or below the simulated amounts of O*, DFT's layers rebuild the face or react, so their saturation is unsure, and a real face may go on reacting."}, {"member": "Ni(iPr-amd)2", "note": "No temperature can be given in rev-vdW-DF2, r²SCAN+rVV10 and RPBE. With shared crowding, 648 K. Any metal from the precursor by itself grows at this compound face's rates, though it would soon cover the face, so such growth may be false. At 550 to 600 °C in optB88-vdW the deposit rises in step with the precursor's dose, though the precursor alone deposits almost nothing. That run has only the shared steps, and may crowd the precursor's own O, N or Si differently, so either result may be false. As the precursor lands, a ligand already lets go of much of its hold on the metal, so its binding includes that, and its first barriers aren't those of the whole molecule. Whether a search finds such a form is partly chance, and can make similar precursors' binding differ by over 2 eV. The precursor's carbon has no sink in the model's main runs, so any that stays shuts the face, and limits the growth by assumption. A lack of deposition by the precursor alone, or a window's upper end, is therefore no sign that it's stable. In the other limit, if its carbon can also become graphite with no barrier, which may be too easy, the precursor alone first goes on depositing at 375 °C in rev-vdW-DF2. Only bare C atoms and chains become graphite, so any other fragments can jam the face, and delay that by over 100 K.", "optB88-vdW": 748.0}, {"member": "Ni(iPr-dad)2", "note": "No temperature can be given in r²SCAN+rVV10 and RPBE. With shared crowding, 673 K. Any metal from the precursor by itself grows at this compound face's rates, though it would soon cover the face, so such growth may be false. The precursor's carbon has no sink in the model's main runs, so any that stays shuts the face, and limits the growth by assumption. A lack of deposition by the precursor alone, or a window's upper end, is therefore no sign that it's stable. In the other limit, if its carbon can also become graphite with no barrier, which may be too easy, the precursor alone first goes on depositing at 375 °C in rev-vdW-DF2. Only bare C atoms and chains become graphite, so any other fragments can jam the face, and delay that by over 100 K.", "rev-vdW-DF2": 873.0, "optB88-vdW": 873.0}, {"member": "Ni(tmeda)Cl2", "note": "No temperature can be given in r²SCAN+rVV10 and RPBE. With shared crowding, 898 K. Any metal from the precursor by itself grows at this compound face's rates, though it would soon cover the face, so such growth may be false. The precursor's carbon has no sink in the model's main runs, so any that stays shuts the face, and limits the growth by assumption. A lack of deposition by the precursor alone, or a window's upper end, is therefore no sign that it's stable. In the other limit, if its carbon can also become graphite with no barrier, which may be too easy, the precursor alone first goes on depositing at 650 °C in rev-vdW-DF2. Only bare C atoms and chains become graphite, so any other fragments can jam the face, and delay that by over 100 K. Each functional takes free Ni(tmeda)Cl2 at its own lowest spin, with 0 unpaired electrons in rev-vdW-DF2, but 2 in r²SCAN+rVV10 and 2 in RPBE. On the face they all began from rev-vdW-DF2's spin, so one that favours another may bind it too weakly, by up to several tenths of an eV.", "rev-vdW-DF2": 923.0, "optB88-vdW": 873.0}, {"member": "NiCl2", "note": "For this halide the functionals may err downhill. rev-vdW-DF2's enthalpy of NiCl2(g) → Ni(s) + Cl2(g) at 25 °C is 0.29 eV, 63% under CCSD(T)'s 0.78 (which uses the metal's measured sublimation), and optB88-vdW's is near it. So their growth, above all by the precursor alone, may be false or begin too cold. Any metal from the precursor by itself grows at this compound face's rates, though it would soon cover the face, so such growth may be false. In rev-vdW-DF2 NiCl2's dose is over 10,000 times its vapour pressure at 50 to 275 °C, so it would probably just condense there. The model doesn't let it, so any growth there may be false.", "rev-vdW-DF2": 473.0, "r²SCAN+rVV10": 923.0, "RPBE": 923.0}, {"member": "NiCp(NO)", "note": "No temperature can be given in rev-vdW-DF2, r²SCAN+rVV10, optB88-vdW and RPBE. With shared crowding, 823 K. The precursor's carbon has no sink in the model's main runs, so any that stays shuts the face, and limits the growth by assumption. A lack of deposition by the precursor alone, or a window's upper end, is therefore no sign that it's stable. In the other limit, if its carbon can also become graphite with no barrier, which may be too easy, the precursor alone still stops up to 650 °C in rev-vdW-DF2. Other residues, or fragments that don't reach bare C, can still shut the face, so that is no sign of stability either. Near or below the simulated amounts of N* and O*, DFT's layers rebuild the face or react, so their saturation is unsure, and a real face may go on reacting."}, {"member": "NiCp2", "note": "No temperature can be given in rev-vdW-DF2, r²SCAN+rVV10, optB88-vdW and RPBE. With shared crowding, 898 K. The precursor's carbon has no sink in the model's main runs, so any that stays shuts the face, and limits the growth by assumption. A lack of deposition by the precursor alone, or a window's upper end, is therefore no sign that it's stable. In the other limit, if its carbon can also become graphite with no barrier, which may be too easy, the precursor alone first goes on depositing at 525 °C in rev-vdW-DF2. Only bare C atoms and chains become graphite, so any other fragments can jam the face, and delay that by over 100 K."}]}, {"quantity": "the lowest temperature at which one dose of the precursor by itself leaves a C atom a nm² in broken ligands, in K", "methods_and_checks": ["Our own mean-field simulations of thermal ALD on one face of the film, every 25 °C from 50 to 650 °C, with rate constants from plane-wave DFT: rev-vdW-DF2's structures and vibrations, and each functional's single points. Doses are 10 Pa of the precursor for 2 s and 100 Pa of each co-reactant for 10 s. optB88-vdW is close kin to rev-vdW-DF2, and RPBE has no dispersion, which can give a molecule a false barrier to landing. The model has only the film's own surface and buries free carbon only where a quantity says so, so it can miss the decomposition that ends a real window. It assumes that by-products never return, so that an uphill cycle can run, that a dose of Si or B limits itself, and that just one layer of a compound film can react in a cycle, and mixes freely. It also assumes that H and a co-reactant's own species don't crowd the precursor's, though in DFT's layers they do. Many windows rest on that, so a note gives rev-vdW-DF2's value with shared crowding where it differs. Each cycle has its own list of steps, whose choice can change a carbon-bearing precursor's growth hundreds of times, and decide whether there is any. A full layer can jam, since a step's products need their whole size in it, which can give a false lack of growth. Growth can be very sensitive to those sizes: making one residue 7% smaller cut one cycle's a hundredfold, and giving fragments that differ only in H their own sizes, in place of one, moved some onsets by over 200 K, in several functionals alike. Growth counts as the film's where it's near its composition, the precursor doesn't go on depositing with its residues, and no one foreign solid stays favoured, with over one atom a nm² of its foreign elements on the face, through all the doses (in unlimited growth, the precursor's) of the last cycle, or of most of the last ones where they swing. One usually is after some dose, so a real film may be impure. Growth doesn't count as self-limited where a longer dose of the precursor, or of a co-reactant with Al or Zn, was found to raise the deposit steeply, to several layers. All four functionals put every checked deposition from a halide, a carbonyl or RuO4 too far uphill, by about half of its enthalpy's mean size, so a lack of growth, or etching, may be false even where they agree. This model missed our pass mark against published processes (70% of each outcome right, and temperatures within 50 K, better than guessing their median and 75% in order). So did an earlier version, whose cases guided its changes. It ran at its own doses, on flat faces, and is fitted to no case, but wasn't built blind to any. Growth counted, self-limited or not, at any temperature that the paper tried, unless one foreign solid stayed favoured. The figures are rev-vdW-DF2's. Its new cases are too few for a pass. Of 6 processes that grew the metal, it grew it in 3, but all of those are just old cases with one more dose. In 6 that grew an oxide or a nitride, it grew no metal, but nothing else either. For 7 precursors, its temperatures of decomposition were a mean 219 K from the published ones (42% of the absolute temperature; +162 K with its sign), or 120 K (23%; +40 K) if their carbon can become graphite, against 85 K for guessing their median. Many of the published ones are only upper bounds, and one is disputed. On the old cases, which are no test of the changes, it grew the metal in 19 of the 24 that did (RPBE in 4, and rev-vdW-DF2 in 2 if every adsorbate crowds every other), and wrongly in 3 of the 11 that didn't. It was off by 78 K (16%; +58 K) in 18 lowest reported temperatures of growth, against 47 K for guessing, and by 267 K (50%; +255 K) in 8 of decomposition, or 126 K (24%; +37 K) with graphite, against 86 K. Temperatures outside 50 to 650 °C count as those ends, and without graphite 9 of the 15 precursors didn't decompose below 650 °C. Most of the processes that grew the metal burn the ligands of Ru, Rh or Ir, and none confirms the model's growth from a chloride, or of a silicide or an aluminide. The model also missed our pass mark on published processes for Co, Cu, Ni, Pt, W and four nitrides, with no silicide or aluminide among them. They were listed beforehand, but the model was then changed after runs on closely related cycles, and a few weren't calculated. In rev-vdW-DF2 it grew the metal in 13 of 15 that did (7 if every adsorbate crowds every other, and 4 in RPBE), though two of those were only a Cu precursor's own decomposition. The count stayed at 13 until more of nitrogen's steps were added, which made it 14, but that came after these results had been seen, so the gain is no test. It grew the metal in just 2 of 12 more that had been set aside as poorer tests. It grew a conducting nitride in 2 of 10 that did, and only from 450 °C. Of 28 that gave an oxide, another nitride or nothing, it wrongly grew the conductor in 11 (4 with that crowding), and nothing in 14. With O₂ or O₃ as the only co-reactant, all 12 processes of Co, Cu, Ni and W really gave oxides, but it gave the metal in 7. It was off by a mean 122 K (23% of the absolute temperature; +89 K with its sign) in 11 lowest reported temperatures of growth, most of all on the nitrides, against 79 K for guessing their median. In 11 temperatures of decomposition, many only bounds and none on Cu or Ni, it was off by 264 K (51%; +264 K), or 135 K (26%; +84 K) with graphite, against 66 K. Those figures count as 650 °C the 2 that didn't grow below that, and the 7 that didn't decompose (1 with graphite)."], "members": [{"member": "Ni(CH2CHCH2)2", "note": "Perhaps lower in rev-vdW-DF2, r²SCAN+rVV10, optB88-vdW and RPBE. With shared crowding, 548 K. Any metal from the precursor by itself grows at this compound face's rates, though it would soon cover the face, so such growth may be false. The precursor's carbon has no sink in the model's main runs, so any that stays shuts the face, and limits the growth by assumption. A lack of deposition by the precursor alone, or a window's upper end, is therefore no sign that it's stable. In the other limit, if its carbon can also become graphite with no barrier, which may be too easy, the precursor alone first goes on depositing at 325 °C in rev-vdW-DF2. Only bare C atoms and chains become graphite, so any other fragments can jam the face, and delay that by over 100 K.", "rev-vdW-DF2": 323.0, "r²SCAN+rVV10": 323.0, "optB88-vdW": 323.0, "RPBE": 323.0}, {"member": "Ni(CH2CHCH2)Cp", "note": "Perhaps lower in rev-vdW-DF2, r²SCAN+rVV10 and optB88-vdW. The precursor's carbon has no sink in the model's main runs, so any that stays shuts the face, and limits the growth by assumption. A lack of deposition by the precursor alone, or a window's upper end, is therefore no sign that it's stable. In the other limit, if its carbon can also become graphite with no barrier, which may be too easy, the precursor alone still stops up to 650 °C in rev-vdW-DF2. Other residues, or fragments that don't reach bare C, can still shut the face, so that is no sign of stability either.", "rev-vdW-DF2": 323.0, "r²SCAN+rVV10": 323.0, "optB88-vdW": 323.0, "RPBE": 448.0}, {"member": "Ni(CO)4", "note": "None up to 923 K in rev-vdW-DF2, r²SCAN+rVV10, optB88-vdW and RPBE. Any metal from the precursor by itself grows at this compound face's rates, though it would soon cover the face, so such growth may be false. The precursor's carbon has no sink in the model's main runs, so any that stays shuts the face, and limits the growth by assumption. A lack of deposition by the precursor alone, or a window's upper end, is therefore no sign that it's stable. In the other limit, if its carbon can also become graphite with no barrier, which may be too easy, the precursor alone first goes on depositing at 250 °C in rev-vdW-DF2. Only bare C atoms and chains become graphite, so any other fragments can jam the face, and delay that by over 100 K."}, {"member": "Ni(EtCp)2", "note": "None up to 923 K in RPBE. Perhaps lower in rev-vdW-DF2, r²SCAN+rVV10 and optB88-vdW. Any metal from the precursor by itself grows at this compound face's rates, though it would soon cover the face, so such growth may be false. The precursor's carbon has no sink in the model's main runs, so any that stays shuts the face, and limits the growth by assumption. A lack of deposition by the precursor alone, or a window's upper end, is therefore no sign that it's stable. In the other limit, if its carbon can also become graphite with no barrier, which may be too easy, the precursor alone first goes on depositing at 325 °C in rev-vdW-DF2. Only bare C atoms and chains become graphite, so any other fragments can jam the face, and delay that by over 100 K.", "rev-vdW-DF2": 323.0, "r²SCAN+rVV10": 323.0, "optB88-vdW": 323.0}, {"member": "Ni(Me-amd)2", "note": "Perhaps lower in rev-vdW-DF2, r²SCAN+rVV10, optB88-vdW and RPBE. Any metal from the precursor by itself grows at this compound face's rates, though it would soon cover the face, so such growth may be false. As the precursor lands, a ligand already lets go of much of its hold on the metal, so its binding includes that, and its first barriers aren't those of the whole molecule. Whether a search finds such a form is partly chance, and can make similar precursors' binding differ by over 2 eV. The precursor's carbon has no sink in the model's main runs, so any that stays shuts the face, and limits the growth by assumption. A lack of deposition by the precursor alone, or a window's upper end, is therefore no sign that it's stable. In the other limit, if its carbon can also become graphite with no barrier, which may be too easy, the precursor alone first goes on depositing at 150 °C in rev-vdW-DF2. Only bare C atoms and chains become graphite, so any other fragments can jam the face, and delay that by over 100 K.", "rev-vdW-DF2": 323.0, "r²SCAN+rVV10": 323.0, "optB88-vdW": 323.0, "RPBE": 323.0}, {"member": "Ni(acac)2", "note": "None up to 923 K in RPBE. Perhaps lower in rev-vdW-DF2, r²SCAN+rVV10 and optB88-vdW. Any metal from the precursor by itself grows at this compound face's rates, though it would soon cover the face, so such growth may be false. The precursor's carbon has no sink in the model's main runs, so any that stays shuts the face, and limits the growth by assumption. A lack of deposition by the precursor alone, or a window's upper end, is therefore no sign that it's stable. In the other limit, if its carbon can also become graphite with no barrier, which may be too easy, the precursor alone still stops up to 650 °C in rev-vdW-DF2. Other residues, or fragments that don't reach bare C, can still shut the face, so that is no sign of stability either. Near or below the simulated amounts of O*, DFT's layers rebuild the face or react, so their saturation is unsure, and a real face may go on reacting.", "rev-vdW-DF2": 323.0, "r²SCAN+rVV10": 323.0, "optB88-vdW": 323.0}, {"member": "Ni(dmap)2", "note": "Perhaps lower in rev-vdW-DF2, r²SCAN+rVV10 and optB88-vdW. With shared crowding, 448 K. As the precursor lands, a ligand already lets go of much of its hold on the metal, so its binding includes that, and its first barriers aren't those of the whole molecule. Whether a search finds such a form is partly chance, and can make similar precursors' binding differ by over 2 eV. The precursor's carbon has no sink in the model's main runs, so any that stays shuts the face, and limits the growth by assumption. A lack of deposition by the precursor alone, or a window's upper end, is therefore no sign that it's stable. In the other limit, if its carbon can also become graphite with no barrier, which may be too easy, the precursor alone still stops up to 650 °C in rev-vdW-DF2. Other residues, or fragments that don't reach bare C, can still shut the face, so that is no sign of stability either. Near or below the simulated amounts of O*, DFT's layers rebuild the face or react, so their saturation is unsure, and a real face may go on reacting.", "rev-vdW-DF2": 323.0, "r²SCAN+rVV10": 323.0, "optB88-vdW": 323.0}, {"member": "Ni(iPr-amd)2", "note": "None up to 923 K in RPBE. Perhaps lower in rev-vdW-DF2, r²SCAN+rVV10 and optB88-vdW. Any metal from the precursor by itself grows at this compound face's rates, though it would soon cover the face, so such growth may be false. At 550 to 600 °C in optB88-vdW the deposit rises in step with the precursor's dose, though the precursor alone deposits almost nothing. That run has only the shared steps, and may crowd the precursor's own O, N or Si differently, so either result may be false. As the precursor lands, a ligand already lets go of much of its hold on the metal, so its binding includes that, and its first barriers aren't those of the whole molecule. Whether a search finds such a form is partly chance, and can make similar precursors' binding differ by over 2 eV. The precursor's carbon has no sink in the model's main runs, so any that stays shuts the face, and limits the growth by assumption. A lack of deposition by the precursor alone, or a window's upper end, is therefore no sign that it's stable. In the other limit, if its carbon can also become graphite with no barrier, which may be too easy, the precursor alone first goes on depositing at 375 °C in rev-vdW-DF2. Only bare C atoms and chains become graphite, so any other fragments can jam the face, and delay that by over 100 K.", "rev-vdW-DF2": 323.0, "r²SCAN+rVV10": 323.0, "optB88-vdW": 323.0}, {"member": "Ni(iPr-dad)2", "note": "None up to 923 K in RPBE. Perhaps lower in rev-vdW-DF2, r²SCAN+rVV10 and optB88-vdW. Any metal from the precursor by itself grows at this compound face's rates, though it would soon cover the face, so such growth may be false. The precursor's carbon has no sink in the model's main runs, so any that stays shuts the face, and limits the growth by assumption. A lack of deposition by the precursor alone, or a window's upper end, is therefore no sign that it's stable. In the other limit, if its carbon can also become graphite with no barrier, which may be too easy, the precursor alone first goes on depositing at 375 °C in rev-vdW-DF2. Only bare C atoms and chains become graphite, so any other fragments can jam the face, and delay that by over 100 K.", "rev-vdW-DF2": 323.0, "r²SCAN+rVV10": 323.0, "optB88-vdW": 323.0}, {"member": "Ni(tmeda)Cl2", "note": "None up to 923 K in rev-vdW-DF2, r²SCAN+rVV10, optB88-vdW and RPBE. Any metal from the precursor by itself grows at this compound face's rates, though it would soon cover the face, so such growth may be false. The precursor's carbon has no sink in the model's main runs, so any that stays shuts the face, and limits the growth by assumption. A lack of deposition by the precursor alone, or a window's upper end, is therefore no sign that it's stable. In the other limit, if its carbon can also become graphite with no barrier, which may be too easy, the precursor alone first goes on depositing at 650 °C in rev-vdW-DF2. Only bare C atoms and chains become graphite, so any other fragments can jam the face, and delay that by over 100 K. Each functional takes free Ni(tmeda)Cl2 at its own lowest spin, with 0 unpaired electrons in rev-vdW-DF2, but 2 in r²SCAN+rVV10 and 2 in RPBE. On the face they all began from rev-vdW-DF2's spin, so one that favours another may bind it too weakly, by up to several tenths of an eV."}, {"member": "NiCp(NO)", "note": "With shared crowding, 548 K. The precursor's carbon has no sink in the model's main runs, so any that stays shuts the face, and limits the growth by assumption. A lack of deposition by the precursor alone, or a window's upper end, is therefore no sign that it's stable. In the other limit, if its carbon can also become graphite with no barrier, which may be too easy, the precursor alone still stops up to 650 °C in rev-vdW-DF2. Other residues, or fragments that don't reach bare C, can still shut the face, so that is no sign of stability either. Near or below the simulated amounts of N* and O*, DFT's layers rebuild the face or react, so their saturation is unsure, and a real face may go on reacting.", "rev-vdW-DF2": 373.0, "r²SCAN+rVV10": 373.0, "optB88-vdW": 373.0, "RPBE": 448.0}, {"member": "NiCp2", "note": "None up to 923 K in RPBE. Perhaps lower in rev-vdW-DF2, r²SCAN+rVV10 and optB88-vdW. The precursor's carbon has no sink in the model's main runs, so any that stays shuts the face, and limits the growth by assumption. A lack of deposition by the precursor alone, or a window's upper end, is therefore no sign that it's stable. In the other limit, if its carbon can also become graphite with no barrier, which may be too easy, the precursor alone first goes on depositing at 525 °C in rev-vdW-DF2. Only bare C atoms and chains become graphite, so any other fragments can jam the face, and delay that by over 100 K.", "rev-vdW-DF2": 323.0, "r²SCAN+rVV10": 323.0, "optB88-vdW": 323.0}]}, {"quantity": "the lowest temperature at which the precursor by itself goes on depositing if its carbon can also become graphite with no barrier, in K", "methods_and_checks": ["Our own mean-field simulations of thermal ALD on one face of the film, every 25 °C from 50 to 650 °C, with rate constants from plane-wave DFT: rev-vdW-DF2's structures and vibrations, and each functional's single points. Doses are 10 Pa of the precursor for 2 s and 100 Pa of each co-reactant for 10 s. optB88-vdW is close kin to rev-vdW-DF2, and RPBE has no dispersion, which can give a molecule a false barrier to landing. The model has only the film's own surface and buries free carbon only where a quantity says so, so it can miss the decomposition that ends a real window. It assumes that by-products never return, so that an uphill cycle can run, that a dose of Si or B limits itself, and that just one layer of a compound film can react in a cycle, and mixes freely. It also assumes that H and a co-reactant's own species don't crowd the precursor's, though in DFT's layers they do. Many windows rest on that, so a note gives rev-vdW-DF2's value with shared crowding where it differs. Each cycle has its own list of steps, whose choice can change a carbon-bearing precursor's growth hundreds of times, and decide whether there is any. A full layer can jam, since a step's products need their whole size in it, which can give a false lack of growth. Growth can be very sensitive to those sizes: making one residue 7% smaller cut one cycle's a hundredfold, and giving fragments that differ only in H their own sizes, in place of one, moved some onsets by over 200 K, in several functionals alike. Growth counts as the film's where it's near its composition, the precursor doesn't go on depositing with its residues, and no one foreign solid stays favoured, with over one atom a nm² of its foreign elements on the face, through all the doses (in unlimited growth, the precursor's) of the last cycle, or of most of the last ones where they swing. One usually is after some dose, so a real film may be impure. Growth doesn't count as self-limited where a longer dose of the precursor, or of a co-reactant with Al or Zn, was found to raise the deposit steeply, to several layers. All four functionals put every checked deposition from a halide, a carbonyl or RuO4 too far uphill, by about half of its enthalpy's mean size, so a lack of growth, or etching, may be false even where they agree. This model missed our pass mark against published processes (70% of each outcome right, and temperatures within 50 K, better than guessing their median and 75% in order). So did an earlier version, whose cases guided its changes. It ran at its own doses, on flat faces, and is fitted to no case, but wasn't built blind to any. Growth counted, self-limited or not, at any temperature that the paper tried, unless one foreign solid stayed favoured. The figures are rev-vdW-DF2's. Its new cases are too few for a pass. Of 6 processes that grew the metal, it grew it in 3, but all of those are just old cases with one more dose. In 6 that grew an oxide or a nitride, it grew no metal, but nothing else either. For 7 precursors, its temperatures of decomposition were a mean 219 K from the published ones (42% of the absolute temperature; +162 K with its sign), or 120 K (23%; +40 K) if their carbon can become graphite, against 85 K for guessing their median. Many of the published ones are only upper bounds, and one is disputed. On the old cases, which are no test of the changes, it grew the metal in 19 of the 24 that did (RPBE in 4, and rev-vdW-DF2 in 2 if every adsorbate crowds every other), and wrongly in 3 of the 11 that didn't. It was off by 78 K (16%; +58 K) in 18 lowest reported temperatures of growth, against 47 K for guessing, and by 267 K (50%; +255 K) in 8 of decomposition, or 126 K (24%; +37 K) with graphite, against 86 K. Temperatures outside 50 to 650 °C count as those ends, and without graphite 9 of the 15 precursors didn't decompose below 650 °C. Most of the processes that grew the metal burn the ligands of Ru, Rh or Ir, and none confirms the model's growth from a chloride, or of a silicide or an aluminide. The model also missed our pass mark on published processes for Co, Cu, Ni, Pt, W and four nitrides, with no silicide or aluminide among them. They were listed beforehand, but the model was then changed after runs on closely related cycles, and a few weren't calculated. In rev-vdW-DF2 it grew the metal in 13 of 15 that did (7 if every adsorbate crowds every other, and 4 in RPBE), though two of those were only a Cu precursor's own decomposition. The count stayed at 13 until more of nitrogen's steps were added, which made it 14, but that came after these results had been seen, so the gain is no test. It grew the metal in just 2 of 12 more that had been set aside as poorer tests. It grew a conducting nitride in 2 of 10 that did, and only from 450 °C. Of 28 that gave an oxide, another nitride or nothing, it wrongly grew the conductor in 11 (4 with that crowding), and nothing in 14. With O₂ or O₃ as the only co-reactant, all 12 processes of Co, Cu, Ni and W really gave oxides, but it gave the metal in 7. It was off by a mean 122 K (23% of the absolute temperature; +89 K with its sign) in 11 lowest reported temperatures of growth, most of all on the nitrides, against 79 K for guessing their median. In 11 temperatures of decomposition, many only bounds and none on Cu or Ni, it was off by 264 K (51%; +264 K), or 135 K (26%; +84 K) with graphite, against 66 K. Those figures count as 650 °C the 2 that didn't grow below that, and the 7 that didn't decompose (1 with graphite)."], "members": [{"member": "Ni(CH2CHCH2)2", "note": "With shared crowding, 673 K. Any metal from the precursor by itself grows at this compound face's rates, though it would soon cover the face, so such growth may be false. The precursor's carbon has no sink in the model's main runs, so any that stays shuts the face, and limits the growth by assumption. A lack of deposition by the precursor alone, or a window's upper end, is therefore no sign that it's stable. In the other limit, if its carbon can also become graphite with no barrier, which may be too easy, the precursor alone first goes on depositing at 325 °C in rev-vdW-DF2. Only bare C atoms and chains become graphite, so any other fragments can jam the face, and delay that by over 100 K.", "RPBE": 623.0}, {"member": "Ni(CH2CHCH2)Cp", "note": "No temperature can be given in rev-vdW-DF2, r²SCAN+rVV10 and optB88-vdW. With shared crowding, 923 K. The precursor's carbon has no sink in the model's main runs, so any that stays shuts the face, and limits the growth by assumption. A lack of deposition by the precursor alone, or a window's upper end, is therefore no sign that it's stable. In the other limit, if its carbon can also become graphite with no barrier, which may be too easy, the precursor alone still stops up to 650 °C in rev-vdW-DF2. Other residues, or fragments that don't reach bare C, can still shut the face, so that is no sign of stability either.", "RPBE": 923.0}, {"member": "Ni(CO)4", "note": "No temperature can be given in RPBE. Any metal from the precursor by itself grows at this compound face's rates, though it would soon cover the face, so such growth may be false. The precursor's carbon has no sink in the model's main runs, so any that stays shuts the face, and limits the growth by assumption. A lack of deposition by the precursor alone, or a window's upper end, is therefore no sign that it's stable. In the other limit, if its carbon can also become graphite with no barrier, which may be too easy, the precursor alone first goes on depositing at 250 °C in rev-vdW-DF2. Only bare C atoms and chains become graphite, so any other fragments can jam the face, and delay that by over 100 K.", "rev-vdW-DF2": 523.0, "r²SCAN+rVV10": 548.0, "optB88-vdW": 548.0}, {"member": "Ni(EtCp)2", "note": "No temperature can be given in RPBE. With shared crowding, none. Any metal from the precursor by itself grows at this compound face's rates, though it would soon cover the face, so such growth may be false. The precursor's carbon has no sink in the model's main runs, so any that stays shuts the face, and limits the growth by assumption. A lack of deposition by the precursor alone, or a window's upper end, is therefore no sign that it's stable. In the other limit, if its carbon can also become graphite with no barrier, which may be too easy, the precursor alone first goes on depositing at 325 °C in rev-vdW-DF2. Only bare C atoms and chains become graphite, so any other fragments can jam the face, and delay that by over 100 K.", "r²SCAN+rVV10": 698.0, "optB88-vdW": 573.0}, {"member": "Ni(Me-amd)2", "note": "With shared crowding, 448 K. Any metal from the precursor by itself grows at this compound face's rates, though it would soon cover the face, so such growth may be false. As the precursor lands, a ligand already lets go of much of its hold on the metal, so its binding includes that, and its first barriers aren't those of the whole molecule. Whether a search finds such a form is partly chance, and can make similar precursors' binding differ by over 2 eV. The precursor's carbon has no sink in the model's main runs, so any that stays shuts the face, and limits the growth by assumption. A lack of deposition by the precursor alone, or a window's upper end, is therefore no sign that it's stable. In the other limit, if its carbon can also become graphite with no barrier, which may be too easy, the precursor alone first goes on depositing at 150 °C in rev-vdW-DF2. Only bare C atoms and chains become graphite, so any other fragments can jam the face, and delay that by over 100 K.", "optB88-vdW": 448.0, "RPBE": 523.0}, {"member": "Ni(acac)2", "note": "No temperature can be given in rev-vdW-DF2, r²SCAN+rVV10, optB88-vdW and RPBE. Any metal from the precursor by itself grows at this compound face's rates, though it would soon cover the face, so such growth may be false. The precursor's carbon has no sink in the model's main runs, so any that stays shuts the face, and limits the growth by assumption. A lack of deposition by the precursor alone, or a window's upper end, is therefore no sign that it's stable. In the other limit, if its carbon can also become graphite with no barrier, which may be too easy, the precursor alone still stops up to 650 °C in rev-vdW-DF2. Other residues, or fragments that don't reach bare C, can still shut the face, so that is no sign of stability either. Near or below the simulated amounts of O*, DFT's layers rebuild the face or react, so their saturation is unsure, and a real face may go on reacting."}, {"member": "Ni(dmap)2", "note": "No temperature can be given in rev-vdW-DF2, r²SCAN+rVV10, optB88-vdW and RPBE. As the precursor lands, a ligand already lets go of much of its hold on the metal, so its binding includes that, and its first barriers aren't those of the whole molecule. Whether a search finds such a form is partly chance, and can make similar precursors' binding differ by over 2 eV. The precursor's carbon has no sink in the model's main runs, so any that stays shuts the face, and limits the growth by assumption. A lack of deposition by the precursor alone, or a window's upper end, is therefore no sign that it's stable. In the other limit, if its carbon can also become graphite with no barrier, which may be too easy, the precursor alone still stops up to 650 °C in rev-vdW-DF2. Other residues, or fragments that don't reach bare C, can still shut the face, so that is no sign of stability either. Near or below the simulated amounts of O*, DFT's layers rebuild the face or react, so their saturation is unsure, and a real face may go on reacting."}, {"member": "Ni(iPr-amd)2", "note": "No temperature can be given in RPBE. Any metal from the precursor by itself grows at this compound face's rates, though it would soon cover the face, so such growth may be false. At 550 to 600 °C in optB88-vdW the deposit rises in step with the precursor's dose, though the precursor alone deposits almost nothing. That run has only the shared steps, and may crowd the precursor's own O, N or Si differently, so either result may be false. As the precursor lands, a ligand already lets go of much of its hold on the metal, so its binding includes that, and its first barriers aren't those of the whole molecule. Whether a search finds such a form is partly chance, and can make similar precursors' binding differ by over 2 eV. The precursor's carbon has no sink in the model's main runs, so any that stays shuts the face, and limits the growth by assumption. A lack of deposition by the precursor alone, or a window's upper end, is therefore no sign that it's stable. In the other limit, if its carbon can also become graphite with no barrier, which may be too easy, the precursor alone first goes on depositing at 375 °C in rev-vdW-DF2. Only bare C atoms and chains become graphite, so any other fragments can jam the face, and delay that by over 100 K.", "rev-vdW-DF2": 648.0, "r²SCAN+rVV10": 698.0, "optB88-vdW": 673.0}, {"member": "Ni(iPr-dad)2", "note": "No temperature can be given in RPBE. With shared crowding, none. Any metal from the precursor by itself grows at this compound face's rates, though it would soon cover the face, so such growth may be false. The precursor's carbon has no sink in the model's main runs, so any that stays shuts the face, and limits the growth by assumption. A lack of deposition by the precursor alone, or a window's upper end, is therefore no sign that it's stable. In the other limit, if its carbon can also become graphite with no barrier, which may be too easy, the precursor alone first goes on depositing at 375 °C in rev-vdW-DF2. Only bare C atoms and chains become graphite, so any other fragments can jam the face, and delay that by over 100 K.", "rev-vdW-DF2": 648.0, "r²SCAN+rVV10": 698.0, "optB88-vdW": 673.0}, {"member": "Ni(tmeda)Cl2", "note": "No temperature can be given in r²SCAN+rVV10. With shared crowding, 898 K. Any metal from the precursor by itself grows at this compound face's rates, though it would soon cover the face, so such growth may be false. The precursor's carbon has no sink in the model's main runs, so any that stays shuts the face, and limits the growth by assumption. A lack of deposition by the precursor alone, or a window's upper end, is therefore no sign that it's stable. In the other limit, if its carbon can also become graphite with no barrier, which may be too easy, the precursor alone first goes on depositing at 650 °C in rev-vdW-DF2. Only bare C atoms and chains become graphite, so any other fragments can jam the face, and delay that by over 100 K. Each functional takes free Ni(tmeda)Cl2 at its own lowest spin, with 0 unpaired electrons in rev-vdW-DF2, but 2 in r²SCAN+rVV10 and 2 in RPBE. On the face they all began from rev-vdW-DF2's spin, so one that favours another may bind it too weakly, by up to several tenths of an eV.", "rev-vdW-DF2": 923.0, "optB88-vdW": 898.0, "RPBE": 848.0}, {"member": "NiCp(NO)", "note": "No temperature can be given in rev-vdW-DF2, r²SCAN+rVV10, optB88-vdW and RPBE. With shared crowding, 798 K. The precursor's carbon has no sink in the model's main runs, so any that stays shuts the face, and limits the growth by assumption. A lack of deposition by the precursor alone, or a window's upper end, is therefore no sign that it's stable. In the other limit, if its carbon can also become graphite with no barrier, which may be too easy, the precursor alone still stops up to 650 °C in rev-vdW-DF2. Other residues, or fragments that don't reach bare C, can still shut the face, so that is no sign of stability either. Near or below the simulated amounts of N* and O*, DFT's layers rebuild the face or react, so their saturation is unsure, and a real face may go on reacting."}, {"member": "NiCp2", "note": "No temperature can be given in RPBE. With shared crowding, 823 K. The precursor's carbon has no sink in the model's main runs, so any that stays shuts the face, and limits the growth by assumption. A lack of deposition by the precursor alone, or a window's upper end, is therefore no sign that it's stable. In the other limit, if its carbon can also become graphite with no barrier, which may be too easy, the precursor alone first goes on depositing at 525 °C in rev-vdW-DF2. Only bare C atoms and chains become graphite, so any other fragments can jam the face, and delay that by over 100 K.", "rev-vdW-DF2": 798.0, "r²SCAN+rVV10": 773.0, "optB88-vdW": 773.0}]}, {"quantity": "the width of the film's window of self-limited growth up to 400 °C, in K (25 for each temperature in it)", "methods_and_checks": ["Our own mean-field simulations of thermal ALD on one face of the film, every 25 °C from 50 to 650 °C, with rate constants from plane-wave DFT: rev-vdW-DF2's structures and vibrations, and each functional's single points. Doses are 10 Pa of the precursor for 2 s and 100 Pa of each co-reactant for 10 s. optB88-vdW is close kin to rev-vdW-DF2, and RPBE has no dispersion, which can give a molecule a false barrier to landing. The model has only the film's own surface and buries free carbon only where a quantity says so, so it can miss the decomposition that ends a real window. It assumes that by-products never return, so that an uphill cycle can run, that a dose of Si or B limits itself, and that just one layer of a compound film can react in a cycle, and mixes freely. It also assumes that H and a co-reactant's own species don't crowd the precursor's, though in DFT's layers they do. Many windows rest on that, so a note gives rev-vdW-DF2's value with shared crowding where it differs. Each cycle has its own list of steps, whose choice can change a carbon-bearing precursor's growth hundreds of times, and decide whether there is any. A full layer can jam, since a step's products need their whole size in it, which can give a false lack of growth. Growth can be very sensitive to those sizes: making one residue 7% smaller cut one cycle's a hundredfold, and giving fragments that differ only in H their own sizes, in place of one, moved some onsets by over 200 K, in several functionals alike. Growth counts as the film's where it's near its composition, the precursor doesn't go on depositing with its residues, and no one foreign solid stays favoured, with over one atom a nm² of its foreign elements on the face, through all the doses (in unlimited growth, the precursor's) of the last cycle, or of most of the last ones where they swing. One usually is after some dose, so a real film may be impure. Growth doesn't count as self-limited where a longer dose of the precursor, or of a co-reactant with Al or Zn, was found to raise the deposit steeply, to several layers. All four functionals put every checked deposition from a halide, a carbonyl or RuO4 too far uphill, by about half of its enthalpy's mean size, so a lack of growth, or etching, may be false even where they agree. This model missed our pass mark against published processes (70% of each outcome right, and temperatures within 50 K, better than guessing their median and 75% in order). So did an earlier version, whose cases guided its changes. It ran at its own doses, on flat faces, and is fitted to no case, but wasn't built blind to any. Growth counted, self-limited or not, at any temperature that the paper tried, unless one foreign solid stayed favoured. The figures are rev-vdW-DF2's. Its new cases are too few for a pass. Of 6 processes that grew the metal, it grew it in 3, but all of those are just old cases with one more dose. In 6 that grew an oxide or a nitride, it grew no metal, but nothing else either. For 7 precursors, its temperatures of decomposition were a mean 219 K from the published ones (42% of the absolute temperature; +162 K with its sign), or 120 K (23%; +40 K) if their carbon can become graphite, against 85 K for guessing their median. Many of the published ones are only upper bounds, and one is disputed. On the old cases, which are no test of the changes, it grew the metal in 19 of the 24 that did (RPBE in 4, and rev-vdW-DF2 in 2 if every adsorbate crowds every other), and wrongly in 3 of the 11 that didn't. It was off by 78 K (16%; +58 K) in 18 lowest reported temperatures of growth, against 47 K for guessing, and by 267 K (50%; +255 K) in 8 of decomposition, or 126 K (24%; +37 K) with graphite, against 86 K. Temperatures outside 50 to 650 °C count as those ends, and without graphite 9 of the 15 precursors didn't decompose below 650 °C. Most of the processes that grew the metal burn the ligands of Ru, Rh or Ir, and none confirms the model's growth from a chloride, or of a silicide or an aluminide. The model also missed our pass mark on published processes for Co, Cu, Ni, Pt, W and four nitrides, with no silicide or aluminide among them. They were listed beforehand, but the model was then changed after runs on closely related cycles, and a few weren't calculated. In rev-vdW-DF2 it grew the metal in 13 of 15 that did (7 if every adsorbate crowds every other, and 4 in RPBE), though two of those were only a Cu precursor's own decomposition. The count stayed at 13 until more of nitrogen's steps were added, which made it 14, but that came after these results had been seen, so the gain is no test. It grew the metal in just 2 of 12 more that had been set aside as poorer tests. It grew a conducting nitride in 2 of 10 that did, and only from 450 °C. Of 28 that gave an oxide, another nitride or nothing, it wrongly grew the conductor in 11 (4 with that crowding), and nothing in 14. With O₂ or O₃ as the only co-reactant, all 12 processes of Co, Cu, Ni and W really gave oxides, but it gave the metal in 7. It was off by a mean 122 K (23% of the absolute temperature; +89 K with its sign) in 11 lowest reported temperatures of growth, most of all on the nitrides, against 79 K for guessing their median. In 11 temperatures of decomposition, many only bounds and none on Cu or Ni, it was off by 264 K (51%; +264 K), or 135 K (26%; +84 K) with graphite, against 66 K. Those figures count as 650 °C the 2 that didn't grow below that, and the 7 that didn't decompose (1 with graphite)."], "members": [{"member": "Ni(CH2CHCH2)2", "note": "Any metal from the precursor by itself grows at this compound face's rates, though it would soon cover the face, so such growth may be false. The precursor's carbon has no sink in the model's main runs, so any that stays shuts the face, and limits the growth by assumption. A lack of deposition by the precursor alone, or a window's upper end, is therefore no sign that it's stable. In the other limit, if its carbon can also become graphite with no barrier, which may be too easy, the precursor alone first goes on depositing at 325 °C in rev-vdW-DF2. Only bare C atoms and chains become graphite, so any other fragments can jam the face, and delay that by over 100 K. Growth counts as self-limited at 350 to 375 °C in rev-vdW-DF2; 350 °C in r²SCAN+rVV10, but may not be saturated, since at up to 100 K less the deposit rises steeply with a longer dose. In rev-vdW-DF2 at 375 to 400 °C a dose converts or removes nearly all of the main solid in the one layer within reach, so with a deeper reach it might go on.", "r²SCAN+rVV10": 0.0, "optB88-vdW": 0.0, "RPBE": 0.0}, {"member": "Ni(CH2CHCH2)Cp", "note": "The precursor's carbon has no sink in the model's main runs, so any that stays shuts the face, and limits the growth by assumption. A lack of deposition by the precursor alone, or a window's upper end, is therefore no sign that it's stable. In the other limit, if its carbon can also become graphite with no barrier, which may be too easy, the precursor alone still stops up to 650 °C in rev-vdW-DF2. Other residues, or fragments that don't reach bare C, can still shut the face, so that is no sign of stability either. ", "r²SCAN+rVV10": 0.0, "optB88-vdW": 0.0, "RPBE": 0.0}, {"member": "Ni(CO)4", "note": "Any metal from the precursor by itself grows at this compound face's rates, though it would soon cover the face, so such growth may be false. The precursor's carbon has no sink in the model's main runs, so any that stays shuts the face, and limits the growth by assumption. A lack of deposition by the precursor alone, or a window's upper end, is therefore no sign that it's stable. In the other limit, if its carbon can also become graphite with no barrier, which may be too easy, the precursor alone first goes on depositing at 250 °C in rev-vdW-DF2. Only bare C atoms and chains become graphite, so any other fragments can jam the face, and delay that by over 100 K. In rev-vdW-DF2 at 275 to 400 °C a dose converts or removes nearly all of the main solid in the one layer within reach, so with a deeper reach it might go on.", "r²SCAN+rVV10": 0.0, "RPBE": 0.0}, {"member": "Ni(EtCp)2", "note": "With shared crowding, 175 K. At 175 °C in optB88-vdW the deposit's ratio of Si to Ni is over an eighth off 1, so some or all of it is another silicide or the metal, though it counts as NiSi. Any metal from the precursor by itself grows at this compound face's rates, though it would soon cover the face, so such growth may be false. The precursor's carbon has no sink in the model's main runs, so any that stays shuts the face, and limits the growth by assumption. A lack of deposition by the precursor alone, or a window's upper end, is therefore no sign that it's stable. In the other limit, if its carbon can also become graphite with no barrier, which may be too easy, the precursor alone first goes on depositing at 325 °C in rev-vdW-DF2. Only bare C atoms and chains become graphite, so any other fragments can jam the face, and delay that by over 100 K. Growth counts as self-limited at 625 to 650 °C in r²SCAN+rVV10, though it's unlimited at a lower temperature. Only thresholds tell the two apart, so it may still rise in step with the dose. At 275 °C in optB88-vdW the cycles don't settle, but swing, and their mean is given. Such swings need the model's uniform layer, and may not be real. In rev-vdW-DF2 at 175 to 200 and 325 to 400 °C a dose converts or removes nearly all of the main solid in the one layer within reach, so with a deeper reach it might go on.", "r²SCAN+rVV10": 0.0, "RPBE": 0.0}, {"member": "Ni(Me-amd)2", "note": "Any metal from the precursor by itself grows at this compound face's rates, though it would soon cover the face, so such growth may be false. As the precursor lands, a ligand already lets go of much of its hold on the metal, so its binding includes that, and its first barriers aren't those of the whole molecule. Whether a search finds such a form is partly chance, and can make similar precursors' binding differ by over 2 eV. The precursor's carbon has no sink in the model's main runs, so any that stays shuts the face, and limits the growth by assumption. A lack of deposition by the precursor alone, or a window's upper end, is therefore no sign that it's stable. In the other limit, if its carbon can also become graphite with no barrier, which may be too easy, the precursor alone first goes on depositing at 150 °C in rev-vdW-DF2. Only bare C atoms and chains become graphite, so any other fragments can jam the face, and delay that by over 100 K. At 175 to 200 °C in r²SCAN+rVV10; 175 °C in optB88-vdW the cycles don't settle, but swing, and their mean is given. Such swings need the model's uniform layer, and may not be real. In rev-vdW-DF2 at 325 to 400 °C a dose converts or removes nearly all of the main solid in the one layer within reach, so with a deeper reach it might go on.", "r²SCAN+rVV10": 0.0, "optB88-vdW": 0.0, "RPBE": 0.0}, {"member": "Ni(PF3)4", "r²SCAN+rVV10": 0.0, "optB88-vdW": 0.0, "RPBE": 0.0}, {"member": "Ni(acac)2", "note": "Any metal from the precursor by itself grows at this compound face's rates, though it would soon cover the face, so such growth may be false. The precursor's carbon has no sink in the model's main runs, so any that stays shuts the face, and limits the growth by assumption. A lack of deposition by the precursor alone, or a window's upper end, is therefore no sign that it's stable. In the other limit, if its carbon can also become graphite with no barrier, which may be too easy, the precursor alone still stops up to 650 °C in rev-vdW-DF2. Other residues, or fragments that don't reach bare C, can still shut the face, so that is no sign of stability either. Near or below the simulated amounts of O*, DFT's layers rebuild the face or react, so their saturation is unsure, and a real face may go on reacting.", "r²SCAN+rVV10": 0.0, "optB88-vdW": 0.0, "RPBE": 0.0}, {"member": "Ni(dmap)2", "note": "As the precursor lands, a ligand already lets go of much of its hold on the metal, so its binding includes that, and its first barriers aren't those of the whole molecule. Whether a search finds such a form is partly chance, and can make similar precursors' binding differ by over 2 eV. The precursor's carbon has no sink in the model's main runs, so any that stays shuts the face, and limits the growth by assumption. A lack of deposition by the precursor alone, or a window's upper end, is therefore no sign that it's stable. In the other limit, if its carbon can also become graphite with no barrier, which may be too easy, the precursor alone still stops up to 650 °C in rev-vdW-DF2. Other residues, or fragments that don't reach bare C, can still shut the face, so that is no sign of stability either. At 275 °C in rev-vdW-DF2 the cycles don't settle, but swing, and their mean is given. Such swings need the model's uniform layer, and may not be real. In rev-vdW-DF2 at 275 and 375 to 400 °C a dose converts or removes nearly all of the main solid in the one layer within reach, so with a deeper reach it might go on. Near or below the simulated amounts of O*, DFT's layers rebuild the face or react, so their saturation is unsure, and a real face may go on reacting.", "r²SCAN+rVV10": 0.0, "optB88-vdW": 0.0, "RPBE": 0.0}, {"member": "Ni(iPr-amd)2", "note": "Any metal from the precursor by itself grows at this compound face's rates, though it would soon cover the face, so such growth may be false. At 550 to 600 °C in optB88-vdW the deposit rises in step with the precursor's dose, though the precursor alone deposits almost nothing. That run has only the shared steps, and may crowd the precursor's own O, N or Si differently, so either result may be false. As the precursor lands, a ligand already lets go of much of its hold on the metal, so its binding includes that, and its first barriers aren't those of the whole molecule. Whether a search finds such a form is partly chance, and can make similar precursors' binding differ by over 2 eV. The precursor's carbon has no sink in the model's main runs, so any that stays shuts the face, and limits the growth by assumption. A lack of deposition by the precursor alone, or a window's upper end, is therefore no sign that it's stable. In the other limit, if its carbon can also become graphite with no barrier, which may be too easy, the precursor alone first goes on depositing at 375 °C in rev-vdW-DF2. Only bare C atoms and chains become graphite, so any other fragments can jam the face, and delay that by over 100 K.", "r²SCAN+rVV10": 0.0, "optB88-vdW": 0.0, "RPBE": 0.0}, {"member": "Ni(iPr-dad)2", "note": "Any metal from the precursor by itself grows at this compound face's rates, though it would soon cover the face, so such growth may be false. The precursor's carbon has no sink in the model's main runs, so any that stays shuts the face, and limits the growth by assumption. A lack of deposition by the precursor alone, or a window's upper end, is therefore no sign that it's stable. In the other limit, if its carbon can also become graphite with no barrier, which may be too easy, the precursor alone first goes on depositing at 375 °C in rev-vdW-DF2. Only bare C atoms and chains become graphite, so any other fragments can jam the face, and delay that by over 100 K.", "r²SCAN+rVV10": 0.0, "optB88-vdW": 0.0, "RPBE": 0.0}, {"member": "Ni(tmeda)Cl2", "note": "With shared crowding, 0 K. At 200 to 225 °C in rev-vdW-DF2; 275 °C in r²SCAN+rVV10; 225 to 250 °C in optB88-vdW; 400 to 425 and 575 to 600 °C in RPBE the deposit's ratio of Si to Ni is over an eighth off 1, so some or all of it is another silicide or the metal, though it counts as NiSi. Any metal from the precursor by itself grows at this compound face's rates, though it would soon cover the face, so such growth may be false. The precursor's carbon has no sink in the model's main runs, so any that stays shuts the face, and limits the growth by assumption. A lack of deposition by the precursor alone, or a window's upper end, is therefore no sign that it's stable. In the other limit, if its carbon can also become graphite with no barrier, which may be too easy, the precursor alone first goes on depositing at 650 °C in rev-vdW-DF2. Only bare C atoms and chains become graphite, so any other fragments can jam the face, and delay that by over 100 K. Each functional takes free Ni(tmeda)Cl2 at its own lowest spin, with 0 unpaired electrons in rev-vdW-DF2, but 2 in r²SCAN+rVV10 and 2 in RPBE. On the face they all began from rev-vdW-DF2's spin, so one that favours another may bind it too weakly, by up to several tenths of an eV. At 175 °C in optB88-vdW the cycles don't settle, but swing, and their mean is given. Such swings need the model's uniform layer, and may not be real. In rev-vdW-DF2 at 200 to 400 °C a dose converts or removes nearly all of the main solid in the one layer within reach, so with a deeper reach it might go on."}, {"member": "NiCl2", "note": "With shared crowding, 0 K. At 225 °C rev-vdW-DF2 favours solid NiCl2 after NiCl2, by 0.18 eV an atom. The model keeps such atoms on top, for another dose to remove, so a real film may be less pure, or that solid. At 200 to 225 °C in rev-vdW-DF2; 250 °C in optB88-vdW; 425 to 450 and 575 to 625 °C in RPBE the deposit's ratio of Si to Ni is over an eighth off 1, so some or all of it is another silicide or the metal, though it counts as NiSi. For this halide the functionals may err downhill. rev-vdW-DF2's enthalpy of NiCl2(g) → Ni(s) + Cl2(g) at 25 °C is 0.29 eV, 63% under CCSD(T)'s 0.78 (which uses the metal's measured sublimation), and optB88-vdW's is near it. So their growth, above all by the precursor alone, may be false or begin too cold. Any metal from the precursor by itself grows at this compound face's rates, though it would soon cover the face, so such growth may be false. In rev-vdW-DF2 NiCl2's dose is over 10,000 times its vapour pressure at 50 to 275 °C, so it would probably just condense there. The model doesn't let it, so any growth there may be false. At 150 °C in rev-vdW-DF2; 175 to 200 °C in optB88-vdW the cycles don't settle, but swing, and their mean is given. Such swings need the model's uniform layer, and may not be real. In rev-vdW-DF2 at 150 and 200 to 400 °C a dose converts or removes nearly all of the main solid in the one layer within reach, so with a deeper reach it might go on.", "optB88-vdW": 100.0, "RPBE": 0.0}, {"member": "NiCp(NO)", "note": "The precursor's carbon has no sink in the model's main runs, so any that stays shuts the face, and limits the growth by assumption. A lack of deposition by the precursor alone, or a window's upper end, is therefore no sign that it's stable. In the other limit, if its carbon can also become graphite with no barrier, which may be too easy, the precursor alone still stops up to 650 °C in rev-vdW-DF2. Other residues, or fragments that don't reach bare C, can still shut the face, so that is no sign of stability either. Near or below the simulated amounts of N* and O*, DFT's layers rebuild the face or react, so their saturation is unsure, and a real face may go on reacting.", "r²SCAN+rVV10": 0.0, "optB88-vdW": 0.0, "RPBE": 0.0}, {"member": "NiCp2", "note": "The precursor's carbon has no sink in the model's main runs, so any that stays shuts the face, and limits the growth by assumption. A lack of deposition by the precursor alone, or a window's upper end, is therefore no sign that it's stable. In the other limit, if its carbon can also become graphite with no barrier, which may be too easy, the precursor alone first goes on depositing at 525 °C in rev-vdW-DF2. Only bare C atoms and chains become graphite, so any other fragments can jam the face, and delay that by over 100 K.", "r²SCAN+rVV10": 0.0, "optB88-vdW": 0.0, "RPBE": 0.0}]}]}